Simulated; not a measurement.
{"property": "segregation of a dopant, solute or vacancy to a planar fault", "host": "NiAl", "host_structure": "B2", "fault": "antiphase boundary on (1 1 0), with a shift of 1/2[1 -1 1]", "guest": "Ga on a site of Ni", "series": ["Guests on sites of Ni at the antiphase boundary on (1 1 0), with a shift of 1/2[1 -1 1] in B2 NiAl"], "definition": "A segregation energy is that of the cell with the guest at a site, less that with it at the reference, 11.2 Å from the fault's middle. A negative one means that the fault binds the guest. As the clean fault relaxed, its two sides moved 0.8 Å sideways from the ideal structure's.", "method": "r²SCAN, with plane waves and PAW, in a fixed periodic cell of 144 sites, in which the faults lie 24 Å apart and the guest 8.1 Å from its images. The learned potential PET-MAD, which knows no charge, relaxed 15 starts, with the guest or its neighbours pushed off each site. r²SCAN relaxed every atom, from each ideal site, keeping each start's symmetry. The plane waves faded out smoothly about a cutoff of 480 eV, with Gaussian smearing of 0.2 eV, and energies are taken to zero width. It was relaxed on 3×3×1 k-points, and its energy is on 9×8×2. The DFT code's search for lower electronic states ran on each final structure, on the coarser mesh, and included magnetic ones. PBEsol and RPBE repeated the main sites as single points on r²SCAN's structures, at 360 and 360 eV. The structures were scaled by 0.999 for PBEsol and 1.018 for RPBE, which brings the pure host to that functional's own volume. There is no spin–orbit coupling, and no vibration or temperature. Neighbours are listed out to 3.03 Å, or to 1.22 times the nearest one's distance if that is more.", "known_errors": "These segregation energies haven't been checked against measurements. Wider or longer cells, or denser k-meshes, moved the energies of ten substitutional solutes in nonmagnetic elemental metals by 0.005 eV (5%) on average, and at most by 0.02. Larger cells weren't tried in compounds. A search with three times the starts and no symmetry changed one of 13 cases drawn at random, none of them an interstitial, by over 0.01 eV. That was Ni in TiN, by 0.06, which can leave its site in several directions. A metal's expansion is an estimate, corrected by the finer mesh's stress and a guessed stiffness, and can differ by 0.05 Å from its relaxed structure's.", "segregation_energy_on_the_site_nearest_the_fault's_middle_eV": {"r2SCAN": -0.559, "PBEsol": -0.547, "RPBE": -0.507}, "agreement": "The methods agree on the sign. They span 0.052, or 10% of their mean size.", "sites": [{"height_ang": -1.04, "segregation_energy_eV": {"r2SCAN": -0.559, "PBEsol": -0.547, "RPBE": -0.507}, "r2SCAN": {"without_the_guest": {"neighbours_ang": "2 Al at 2.468, 2 Al at 2.477, 2 Al at 2.484, 1 Al at 2.497, 2 Ni at 2.673, 4 Ni at 2.864", "bader_charge_e": -1.8}, "neighbours_ang": "2 Ni at 2.484, 1 Al at 2.550, 2 Al at 2.556, 2 Al at 2.639, 2 Al at 2.681, 2 Ni at 2.830, 1 Ni at 2.895", "move_off_the_site_ang": 0.2, "segregation_on_the_coarser_mesh_eV": -0.547}}, {"height_ang": -3.07, "segregation_energy_eV": {"r2SCAN": 0.097, "PBEsol": 0.096, "RPBE": 0.087}, "r2SCAN": {"without_the_guest": {"neighbours_ang": "2 Al at 2.449, 6 Al at 2.480, 1 Ni at 2.835, 4 Ni at 2.864, 1 Ni at 2.874", "bader_charge_e": -2.0}, "neighbours_ang": "2 Al at 2.553, 2 Al at 2.570, 4 Al at 2.578, 2 Ni at 2.828, 1 Ni at 2.836, 1 Ni at 2.847, 1 Ni at 2.852, 1 Ni at 2.859", "move_off_the_site_ang": 0.02, "bader_charge_e": -1.32, "segregation_on_the_coarser_mesh_eV": 0.079}}, {"height_ang": -5.08, "segregation_energy_eV": {"r2SCAN": -0.032}, "r2SCAN": {"without_the_guest": {"neighbours_ang": "2 Al at 2.476, 6 Al at 2.484, 1 Ni at 2.835, 2 Ni at 2.864, 3 Ni at 2.874", "bader_charge_e": -1.92}, "neighbours_ang": "2 Al at 2.572, 4 Al at 2.582, 2 Al at 2.590, 2 Ni at 2.824, 2 Ni at 2.831, 2 Ni at 2.865", "move_off_the_site_ang": 0.01, "bader_charge_e": -1.25, "segregation_on_the_coarser_mesh_eV": -0.049}}, {"height_ang": -9.14, "segregation_energy_eV": {"r2SCAN": 0.001}, "r2SCAN": {"without_the_guest": {"neighbours_ang": "8 Al at 2.481, 1 Ni at 2.856, 5 Ni at 2.864", "bader_charge_e": -1.93}, "neighbours_ang": "4 Al at 2.577, 3 Al at 2.585, 1 Al at 2.589, 3 Ni at 2.828, 1 Ni at 2.841, 1 Ni at 2.850, 1 Ni at 2.855", "move_off_the_site_ang": 0.01, "bader_charge_e": -1.26, "segregation_on_the_coarser_mesh_eV": 0.005}}, {"height_ang": -11.16, "role": "the reference", "stands_at_eV": 0.0, "r2SCAN": {"without_the_guest": {"neighbours_ang": "8 Al at 2.480, 6 Ni at 2.864", "bader_charge_e": -1.94}, "neighbours_ang": "4 Al at 2.576, 4 Al at 2.584, 2 Ni at 2.827, 2 Ni at 2.844, 1 Ni at 2.848, 1 Ni at 2.854", "move_off_the_site_ang": 0.0, "bader_charge_e": -1.26}}], "relaxation_volume_at_the_reference_from_the_cell's_pressure_r2SCAN_ang3": 6.3, "clean_fault_r2SCAN": {"energy_mJ_per_m2": 550, "expansion_along_the_normal_ang": 0.09, "volume_for_each_site_ang3": 11.79}, "perfect_crystal_r2SCAN": {"space_group": "Pm-3m (221)", "unstrained_cell_to_which_the_indices_refer": {"a_ang": 2.864, "b_ang": 2.864, "c_ang": 2.864, "alpha": 90.0, "beta": 90.0, "gamma": 90.0}, "bulk_modulus_at_fixed_shape_and_sites_GPa": 176}, "structures_r2SCAN": {"about": "The atoms are those nearest the guest, in Å from it, with z along the fault's normal.", "cell_ang": [[0.0, 8.1, 0.0], [-8.592, 0.0, 0.0], [-1.432, -2.842, 24.389]], "at_a_height_of_-1.04_ang": ["Ga 0.000 0.000 0.000", "Ni -1.411 -0.671 1.932", "Ni 1.412 -0.670 1.932", "Al 0.001 1.449 2.098", "Al 1.509 -2.051 -0.222", "Al -1.509 -2.051 -0.222", "Al 1.461 2.187 -0.211", "Al -1.461 2.187 -0.211", "Al 1.464 0.090 -2.245", "Al -1.465 0.090 -2.245", "Ni -2.823 0.086 -0.185", "Ni 2.824 0.086 -0.186", "Ni 0.000 -1.922 -2.165", "Ni 0.000 2.127 -2.207", "Al 0.001 -2.705 1.988", "Al -2.853 1.352 1.989", "Al 2.855 1.351 1.990", "Ni 0.001 -3.964 -0.191", "Al 0.001 -0.668 3.963", "Ni 2.874 -1.933 -2.215", "Ni -2.873 -1.933 -2.214", "Ni 2.864 2.102 -2.189", "Ni -2.864 2.101 -2.189", "Ni -1.447 3.404 1.949", "Ni 1.448 3.405 1.949", "Ni -0.001 0.118 -4.206", "Al -2.882 -2.694 1.998", "Al 2.884 -2.694 1.998", "Ni 1.453 1.356 4.003", "Ni -1.451 1.356 4.004"], "at_the_reference": ["Ga 0.000 0.000 0.000", "Al 1.488 2.102 -0.001", "Al -1.488 2.102 -0.001", "Al 1.486 -2.104 -0.003", "Al -1.487 -2.104 -0.003", "Al 1.488 -0.002 2.111", "Al -1.489 -0.003 2.111", "Al 1.488 -0.002 -2.114", "Al -1.488 -0.003 -2.113", "Ni 2.827 -0.001 0.001", "Ni -2.828 -0.001 0.001", "Ni -0.001 2.007 2.012", "Ni 0.000 2.009 -2.016", "Ni -0.001 -2.015 2.012", "Ni 0.000 -2.016 -2.020", "Ni -0.001 4.049 0.002", "Ni 2.870 2.021 2.031", "Ni -2.872 2.021 2.031", "Ni -0.001 0.001 4.057", "Ni -2.870 2.023 -2.035", "Ni 2.870 2.024 -2.034", "Ni 2.870 -2.030 2.030", "Ni -2.871 -2.030 2.030", "Ni 2.871 -2.028 -2.036", "Ni -2.871 -2.028 -2.035", "Ni 0.000 0.001 -4.067"]}, "run_times": ["r²SCAN relaxation of the perfect crystal, in the DFT code (2 atoms): 16 s on 8 vCPUs (AMD EPYC).", "a search of a boundary's structures on the learned potential PET-MAD (24 atoms): 40 s on 16 vCPUs (AMD EPYC).", "r²SCAN relaxation of a fault, with single points of it and of the perfect crystal, in the DFT code (24 atoms): 543 s on 16 vCPUs (AMD EPYC).", "a search of a guest's sites and forms on the learned potential PET-MAD (144 atoms): 63 s on 16 vCPUs (AMD EPYC).", "r²SCAN runs of the wide cell without a guest, in the DFT code, 2 runs (144 atoms): 285 to 497 s each on 16 vCPUs (AMD EPYC).", "r²SCAN relaxation and single point of a guest at one site, in the DFT code, 5 runs (144 atoms): 842 to 1,050 s each on 32 vCPUs (AMD EPYC, Intel Xeon).", "PBEsol search for the perfect crystal's volume, in the DFT code (2 atoms): 5 s on 8 vCPUs (AMD EPYC).", "PBEsol single points on r²SCAN's structures, in the DFT code, 3 runs (144 atoms): 535 to 598 s each on 16 vCPUs (AMD EPYC, Intel Xeon).", "RPBE search for the perfect crystal's volume, in the DFT code (2 atoms): 7 s on 8 vCPUs (AMD EPYC).", "RPBE single points on r²SCAN's structures, in the DFT code, 3 runs (144 atoms): 737 to 793 s each on 16 vCPUs (AMD EPYC, Intel Xeon)."]}